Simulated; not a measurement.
{"formula": "Sc3Ag9Zn2", "space_group": "Immm", "property": "Bader charges", "method": {"name": "r²SCAN, with Bader's analysis of the density", "program": "our DFT code", "known_error": "In our tests on over 100 crystals, our DFT code's and VASP's mean charges of an element differed by 0.01 e in the median, and by about 0.3 e at most, in perchlorates, where our DFT code's match a calculation with all the electrons."}, "notes": ["Sites are numbered by element in the order of the structure's list, and are given only where an element's atoms differ by 0.05 e or more.", "A Bader charge is not an oxidation state: in a salt it's usually smaller, and in an alloy it also counts how the atoms share the space.", "Our own script averages the atoms' charges, and gives any maximum of the density on a bond between two like atoms of a non-metal or metalloid to those atoms.", "Electrons between the atoms, as in an electride, count as an atom's unless the density has a maximum there."], "caution": "The crystal's structure or ground state is in some doubt; see the notes after the results.", "structure": {"cell": {"a": 3.79, "b": 11.329, "c": 12.042}, "sites": [["Sc", "2a", 0, 0, 0], ["Sc", "4i", 0, 0, 0.2896], ["Ag", "2d", 0.5, 0, 0.5], ["Ag", "8l", 0, 0.2994, 0.1555], ["Ag", "8l", 0, 0.3764, 0.3727], ["Zn", "4h", 0, 0.1721, 0.5]], "relaxed_in": "r²SCAN", "starting_structure": "a guess, made by putting other elements into a known structure and scaling its cell"}, "values": {"mean_charges_e": {"Sc": 1.59, "Ag": -0.57, "Zn": 0.18}, "charges_of_unlike_sites_e": {"Ag1": -0.58, "Ag2": -0.41, "Ag3": -0.73}, "mean_basin_volumes_Å3": {"Sc": 12.2, "Ag": 21.4, "Zn": 14.7}}, "ground_state": {"method": "r²SCAN", "program": "our DFT code", "energy_above_hull_meV_per_atom": 143, "magnetic_order": "none"}, "notes_on_the_results": {"notes": ["The remaining notes are on the crystal's structure and ground state.", "The crystal's relaxation moved far from the starting structure."]}, "run_times": {"this_property": ["Our DFT code, r²SCAN single point with Bader charges (14 atoms, 324 k-points): 16 s on 16 vCPUs (Intel Xeon)."]}}